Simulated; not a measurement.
{"formula": "CaIn2O4", "space_group": "Cmcm", "property": "dielectric response", "method": {"name": "r²SCAN perturbation theory, at 0 K", "program": "dft", "known_error": "In our tests against measurements, in r²SCAN, electronic permittivities of main-group and closed-shell compounds were typically 4% too high (65 crystals), and static ones under 20 were 4% off (85, mostly measured at room temperature)."}, "notes": ["The indices and the reflectance, at normal incidence, hold well below the gap and above the vibrations, and the polarisability is by Clausius and Mossotti's relation. A single permittivity is a mean over directions, and the single index and the reflectance follow from the mean electronic permittivity. The principal indices are listed lowest first, and the birefringence is their spread.", "Tensors have x along a and y in the plane of a and b, and a Born tensor is that of the atom at its site's listed position, with a row for each direction of the field. An element's sites are numbered in the structure's order.", "The listed frequencies are harmonic, at Γ and transverse, with each degenerate set given once. Stability away from Γ wasn't calculated.", "The remaining notes are on the crystal's structure and ground state.", "The gap of an oxide of Zn, Cd, In or tetravalent Sn in r²SCAN is often half the real one."], "caution": "The crystal's structure or ground state is in some doubt; see the notes after the results.", "structure": {"cell": {"a": 3.201, "b": 10.573, "c": 10.459}, "sites": [["Ca", "4c", 0, 0.1118, 0.25], ["In", "8f", 0, 0.3659, 0.0725], ["O", "4a", 0, 0, 0], ["O", "4c", 0, 0.4568, 0.25], ["O", "8f", 0, 0.2727, 0.6125]], "relaxed_in": "r²SCAN", "starting_structure": "a guess, made by putting other elements into another crystal's structure, and relaxing or resizing it with learned potentials"}, "values": {"static_permittivity": 18.0, "electronic_permittivity": 4.24, "ionic_permittivity": 13.7, "refractive_index": 2.06, "principal_refractive_indices": [2.027, 2.068, 2.08], "birefringence": 0.052, "reflectance_below_the_gap": 0.12, "electronic_polarisability_Å3_per_formula_unit": 11.0, "static_permittivity_tensor": [[15.8, 0, 0], [0, 14.6, 0], [0, 0, 23.6]], "electronic_permittivity_tensor": [[4.33, 0, 0], [0, 4.28, 0], [0, 0, 4.11]], "born_charges_e": [{"site": "Ca", "mean": 2.46, "tensor": [[2.53, 0, 0], [0, 2.53, 0], [0, 0, 2.33]]}, {"site": "In", "mean": 3.28, "tensor": [[3.47, 0, 0], [0, 3.31, 0.1], [0, 0.24, 3.07]]}, {"site": "O1", "mean": -2.43, "tensor": [[-2.81, 0, 0], [0, -2.56, 0.43], [0, 0.43, -1.91]]}, {"site": "O2", "mean": -2.21, "tensor": [[-1.86, 0, 0], [0, -2.11, 0], [0, 0, -2.66]]}, {"site": "O3", "mean": -2.2, "tensor": [[-2.4, 0, 0], [0, -2.24, -0.02], [0, -0.08, -1.95]]}], "infrared_active_frequencies_cm-1": [63, 137, 150, 159, 219, 259, 279, 294, 326, 327, 341, 359, 363, 431, 476, 514, 547, 588], "permittivity_that_each_adds": [3.51, 0.22, 0.44, 1.59, 0.78, 0.0, 0.49, 2.84, 0.28, 0.65, 0.12, 1.67, 0.8, 0.05, 0.21, 0.0, 0.0, 0.1], "other_optical_frequencies_cm-1": [54, 111, 113, 137, 150, 154, 203, 206, 235, 305, 312, 319, 325, 354, 375, 381, 387, 487, 488, 525, 633], "highest_polar_longitudinal_frequency_cm-1": 642}, "ground_state": {"method": "r²SCAN", "program": "dft", "energy_above_hull_meV_per_atom": 14, "magnetic_order": "none"}, "notes_on_the_results": {"notes": ["Of the 13.7 that the ions add to the mean permittivity, 3.51 comes from the vibration at 63 cm⁻¹ (kinetic energy 58% In, 31% O and 11% Ca), 2.84 from that at 294 cm⁻¹ (75% O and 21% Ca) and 1.67 from that at 359 cm⁻¹ (84% O and 11% Ca). The polar vibrations' mean frequency, weighted by what each adds and taken over inverse squares, is 114 cm⁻¹.", "The lowest optical vibration's kinetic energy is 88% In and 12% O, and the highest one's 92% O.", "The structure's symmetry forbids piezoelectricity.", "The remaining notes are on the crystal's structure and ground state.", "The crystal lies 14 meV per atom above another structure of this formula, one built by analogy with a form of SrIn₂O₄, in space group Pnma."]}, "run_times": {"this_property": ["r²SCAN DFPT Γ-point phonons, permittivity and Born charges with their ground state (14 atoms, 80 k-points, further k-points of its own for the field's response): 55 s on 16 vCPUs (AMD EPYC)."]}}